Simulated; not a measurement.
{"formula": "EuNb2V2O11", "space_group": "R-3m", "property": "magnetic ground state among collinear orders", "method": {"name": "r²SCAN", "program": "dft", "known_error": "On compounds whose moments are Eu's in our tests, it told rightly whether a magnet has a net moment or is an antiferromagnet in 40 of 65, gave a net moment to 25 of the 51 antiferromagnets, and gave moments to all 6 that have no magnetic order. Its competing phases and elements may have used any of our builds. Put on one zero, their energies agreed within 0.13 meV per atom in nine of ten, but about one magnetic run in fifty ended in another state."}, "notes": ["The moments are spins alone, and a site's is that within a sphere whose radius is about 0.4 of its atom's shortest bond.", "The polarisation is averaged over about 0.1 eV.", "r²SCAN can make the volume of a compound of divalent Eu 5% too small.", "r²SCAN can choose the wrong magnetic order in a metal."], "caution": "Some of these results are doubtful; see the notes after them.", "structure": {"cell": {"a": 5.548, "c": 26.564}, "sites": [["Eu", "3a", 0, 0, 0], ["Nb", "6c", 0, 0, 0.1286], ["V", "6c", 0, 0, 0.3905], ["O", "6c", 0, 0, 0.3289], ["O", "9d", 0.5, 0, 0.5], ["O", "18h", 0.1603, 0.8397, 0.0764]], "relaxed_in": "r²SCAN", "starting_structure": "a guess, made by putting other elements into another crystal's structure, and relaxing or resizing it with learned potentials"}, "values": {"magnetic_order": "ferromagnetic", "kind_of_order_is_decided_in_this_method": false, "net_moment_μB_per_formula_unit": 6.93, "magnetisation_T": 0.34, "site_moments_μB": {"Eu": 6.57, "Nb": 0.04, "V": 0.03}, "spin_polarisation_at_fermi_level_percent": 76, "list_of_orders": [{"order": "parallel spins", "energy_meV_per_magnetic_atom": 0}, {"order": "spins opposed in 2/3 of the Eu–Eu pairs at 5.55 Å and 2/3 at 9.42 Å", "energy_meV_per_magnetic_atom": 0.7}, {"order": "spins opposed in 2/3 of the Eu–Eu pairs at 5.55 Å and 1/3 at 9.42 Å", "energy_meV_per_magnetic_atom": 0.7}, {"order": "spins opposed in none of the Eu–Eu pairs at 5.55 Å and all at 9.42 Å", "energy_meV_per_magnetic_atom": 2.7}]}, "ground_state": {"method": "r²SCAN", "program": "dft", "energy_above_hull_meV_per_atom": 19}, "notes_on_the_results": {"notes": ["By their coarse meshes of k-points, the list's energies can be several meV off.", "The magnetic order is undecided, since the lowest states are too close to rank with confidence. One of them has opposed spins and no net moment, and the values are for another.", "This is the lowest state found from 24 collinear starts. The list's distances and energies, per Eu, are from rougher runs with fewer k-points, on one structure close to the final one. With the two compared states relaxed and with the full k-points, the best other state lies 1.5 meV per Eu higher.", "It isn't a half-metal: the minority spin has a gap of 2.81 eV, but the Fermi level lies 0.09 eV above it. r²SCAN puts europium's filled 4f states too high, which often closes a gap, and then makes its magnetic order and spin polarisation unreliable. In that functional the crystal's electrons nearly fill whole bands, so the real one may well be a semiconductor."]}}